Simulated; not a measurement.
{"material": "R-3m Pt₂Te₃(0001) on R-3 CaSnF₆(01-12)", "family": "metals on semiconductors and insulators", "design": {"substrate": "CaSnF6", "film": "Pt2Te3", "fit": 1}, "method": "One abrupt interface between two stoichiometric slabs in vacuum, at 0 K, with the film strained to the substrate. Indices are on the axes of each space group's standard setting. Each crystal was relaxed beforehand in r²SCAN+rVV10 in VASP. The learned potential PET-MAD ranked its faces and endings, and with D3 chose the arrangement, and but for magnetic metals and some other magnets set the film's thinning and inner displacements and each slab's far face, which DFT holds as they are. r²SCAN+rVV10 in our DFT code (PAW, 480 eV, dipole correction) relaxed up to 6 Å on each side of the interface, and the same atoms of each slab alone, for up to three pairs of endings. The values are those of the pair with the highest work of separation less the cost of its two cuts, which is the potential's less what the bare slabs gain in DFT. Band edges are those of the unstrained bulk crystals in HSE06, plus any spin–orbit shift from r²SCAN in VASP, lined up by the atoms' potentials in each slab's middle, and followed to the interface along any field there.", "check_against_measurements": {"summary": "The barriers were compared with published measurements on 249 pairs, whatever face was measured and with a pair's two barriers related by its measured gap, and were 0.45 eV off for electrons and 0.53 for holes (root mean square), with the largest misses on wide gaps. Their differences between two substrates under one metal beat predicting none, though for electrons only narrowly without the gaps of over 5 eV, but those between two metals on one substrate didn't: they were 0.44 eV off against 0.38, though 70% of those measured at 0.2 eV or more had the right sign. The works were compared with those of 62 pairs, mostly from liquid drops on ceramics or glass and then raised by 28% (the median by which the solid metals' calculated surface energies exceed their liquids' measured surface tensions), and were 0.76 J/m² too high on average, most of all on nitrides, SiC and diamond, and their differences were worse than predicting none (1.04 against 0.54 J/m²). The dipole is unchecked. Where two metals' barriers were calculated to differ by 0.65 eV or more, the measured difference was typically a third of that, so a ranking of metals is the calculation's, and may not hold in real contacts. The 25 electron barriers that were calculated at 0.6 eV or less, with 1.5 eV or more for holes, were 0.5 eV too low on average. About a fifth of the library was added after this comparison: most of its magnets, ordered alloys and semimetals, every crystal of over 24 atoms, and those with Pr, Nd or a noble gas. Eleven electron barriers with those metals, seven of them Cr's, were then 0.77 eV off, or 0.43 without Cr on BN, which was 2.2 eV too low. Three more were stopped unfinished.", "properties": {"electron barrier": {"bar": "missed, with an error in a change of substrate of 0.63 eV, against a bar of 0.40 and 1.31 for predicting no change", "least_change_taken_as_resolved": "0.65 eV"}, "hole barrier": {"bar": "missed, with an error in a change of substrate of 0.80 eV, against a bar of 0.40 and 1.71 for predicting no change", "least_change_taken_as_resolved": "0.8 eV"}}, "failed": {"a barrier's change between two metals on one substrate": "an error of 0.44 eV, against a bar of 0.40 and 0.38 for predicting no change", "work of separation": "an error in a change of 1.04 J/m², against a bar of 0.45 and 0.54 for predicting no change"}}, "known_limit": "Against measurements of liquid metals on crystals with a gap, this method's works of separation did worse than predicting no change. They are those of ideal, clean faces, and can be many times the measured ones, above all on diamond, SiC and nitrides. Our DFT code often warns that a k-mesh, which is shifted off Γ, lacks the crystal's symmetry. For 107 bulk crystals with that warning, the HSE06 gaps were within 0.1 eV of VASP's. Its effect on the slabs is untested.", "warnings": ["Nothing tests how far the two crystals would react in time, or whether this interface could be grown. Other faces, endings or oxygen contents can give very different values."], "caution": "Some of these results are doubtful; see the notes after them.", "substrate": {"formula": "CaSnF6", "space_group": "R-3", "lattice_lengths_A": [5.176, 5.176, 15.222], "face": "(01-12)", "cells_in_the_ending": 1, "outer_planes_before_relaxing": "F, F₂ at 1.2 Å, CaSn at 1.8 Å, F₂ at 2.4 Å (the cut goes through a plane of F₂, and leaves it partly filled, with F)", "on_the_relaxed_bare_face": "each element's outermost atom lies at a depth of 0.0 Å for F, 1.3 Å for Ca and 1.4 Å for Sn", "hse06_gap_eV": 7.97, "r2scan_rvv10_gap_without_spin_orbit_coupling_eV": 6.47, "spin_orbit_coupling_included": true, "bare_ionisation_energy_eV": 10.77, "bare_electron_affinity_eV": 2.8}, "film": {"formula": "Pt2Te3", "space_group": "R-3m", "lattice_lengths_A": [4.014, 4.014, 51.778], "face": "(0001)", "cells_in_the_ending": 1, "outer_planes_before_relaxing": "Te, Pt at 1.4 Å, Te at 2.7 Å", "on_the_relaxed_bare_face": "each element's outermost atom lies at a depth of 0.0 Å for Te and 1.4 Å for Pt", "note": "The lattice lengths are the unstrained crystal's, and the bare levels the strained film's.", "bare_work_function_eV": 4.65}, "fit": "9 cells of Pt₂Te₃(0001) on 4 of CaSnF₆(01-12), with [11-20] along [01-1-1], in 121.9 Å² and 250 atoms; the film is strained by −0.7% and −2.2% in the plane and +2.5% along its normal", "values": {"electron_barrier_eV": 1.3, "hole_barrier_eV": 6.67, "work_of_separation_J_per_m2": 0.2, "shortest_distance_across_A": 2.88, "interface_dipole_eV": 0.55}, "standard_errors": {}, "definitions": {"electron_barrier_eV": "The substrate's conduction edge less the Fermi level.", "hole_barrier_eV": "The Fermi level less the substrate's valence edge.", "work_of_separation_J_per_m2": "The energy to part the interface into two relaxed slabs, with the film still strained.", "shortest_distance_across_A": "The shortest distance between an atom of the substrate and one of the film.", "interface_dipole_eV": "How far joining raises the film's levels against the substrate's, from where a common vacuum level puts them."}, "search": ["the learned potential PET-MAD, with D3's dispersion, relaxed 32 placings, and has a work of separation of 0.28 J/m² for this one", "CaSnF₆ ends, before relaxing and in one cell of its face, in F, F₂ at 1.2 Å, CaSn at 1.8 Å, F₂ at 2.4 Å (the cut goes through a plane of F₂, and leaves it partly filled, with F)", "Pt₂Te₃ ends, before relaxing and in one cell of its face, in Te, Pt at 1.4 Å, Te at 2.7 Å"], "other_endings": [], "bonding": "shortest distance across 2.88 Å (Te–F, the film's atom first); contacts within 1.17 times their covalent radii and 0.7 Å of both atoms' shortest: none", "structure": {"cell_A": [[0.0, 11.777, 0.0], [-10.353, -5.889, 0.0], [0.0, 0.0, 50.4]], "symbols": "F F F Ca Sn F F F F F F Ca Sn F F F F F F Ca Sn F F F F F F Ca Sn F F F F F F Ca Sn F F F F F F Ca Sn F F F F F F Ca Sn F F F F F F Ca Sn F F F F F F Ca Sn F F F F F F Ca Sn F F F F F F Ca Sn F F F F F F Ca Sn F F F F F F Ca Sn F F F F F F Ca Sn F F F F F F Ca Sn F F F F F F Ca Sn F F F F F F Ca Sn F F F F F F Ca Sn F F F F F F Ca Sn F F F F F F Ca Sn F F F Te Pt Te Te Pt Pt Te Te Pt Te Te Pt Te Te Pt Pt Te Te Pt Te Te Pt Te Te Pt Pt Te Te Pt Te Te Pt Te Te Pt Pt Te Te Pt Te Te Pt Te Te Pt Pt Te Te Pt Te Te Pt Te Te Pt Pt Te Te Pt Te Te Pt Te Te Pt Pt Te Te Pt Te Te Pt Te Te Pt Pt Te Te Pt Te Te Pt Te Te Pt Pt Te Te Pt Te", "substrate_atoms": 160, "positions_from_the_learned_potential_A": [[-1.66, -0.04, 6.94], [-3.41, 3.86, 8.06], [-4.14, 0.7, 8.12], [-5.11, 2.58, 8.74], [-2.53, 5.56, 8.63], [-0.99, 4.45, 9.25], [-1.74, 1.38, 9.28], [-3.29, 5.27, 10.44], [-4.36, 2.3, 10.8], [-0.8, 0.3, 11.98], [-1.59, 3.02, 11.99], [-2.59, 4.95, 12.57], [-5.18, 2.01, 12.57], [-3.58, 1.0, 13.16], [-4.38, 3.71, 13.17], [-0.79, 1.7, 14.36], [-1.79, 4.59, 14.65], [-3.39, 2.58, 15.84], [-4.18, 5.29, 15.84], [-5.18, 1.34, 16.43], [-2.59, 4.28, 16.43], [-0.99, 3.27, 17.02], [-1.79, 0.1, 17.03], [-3.38, 3.98, 18.22], [-4.38, 0.97, 18.51], [-0.8, 4.85, 19.7], [-1.6, 1.68, 19.71], [-2.59, 3.61, 20.3], [-5.18, 0.67, 20.3], [-3.66, 5.51, 21.01], [-4.36, 2.35, 20.94], [-0.81, 0.38, 22.09], [-1.93, 3.13, 22.45], [-3.55, 1.16, 23.87], [-4.24, 3.89, 23.74], [-5.44, -0.06, 24.11], [-2.63, 2.87, 24.27], [-1.01, 1.84, 24.76], [-1.76, 4.62, 24.74], [-3.23, 2.8, 26.12], [-1.66, 5.85, 6.94], [-3.41, 9.75, 8.06], [-4.14, 6.58, 8.12], [-5.11, 8.47, 8.74], [-2.53, -0.33, 8.63], [-0.99, 10.34, 9.25], [-1.74, 7.27, 9.28], [-3.29, -0.61, 10.44], [-4.36, 8.19, 10.8], [-0.8, 6.19, 11.98], [-1.59, 8.91, 11.99], [-2.59, -0.94, 12.57], [-5.18, 7.9, 12.57], [-3.58, 6.89, 13.16], [-4.38, -2.17, 13.17], [-0.79, 7.59, 14.36], [-1.79, 10.48, 14.65], [-3.39, 8.46, 15.84], [-4.18, -0.6, 15.84], [-5.18, 7.23, 16.43], [-2.59, 10.17, 16.43], [-0.99, 9.16, 17.02], [-1.79, 5.99, 17.03], [-3.38, -1.91, 18.22], [-4.38, 6.86, 18.51], [-0.8, 10.74, 19.7], [-1.6, 7.57, 19.71], [-2.59, 9.5, 20.3], [-5.18, 6.56, 20.3], [-3.64, -0.37, 20.96], [-4.36, 8.23, 20.96], [-0.92, 6.26, 22.04], [-1.85, 9.18, 22.47], [-3.34, 7.16, 23.67], [-4.12, -1.82, 23.83], [-5.14, 5.88, 23.96], [-2.53, 8.87, 24.29], [-0.93, 7.78, 24.78], [-1.57, 10.52, 24.89], [-3.3, 8.55, 26.03], [-6.84, 5.85, 6.94], [-8.59, -2.03, 8.06], [-9.32, -5.19, 8.12], [-10.29, -3.31, 8.74], [-7.7, -0.33, 8.63], [-6.17, -1.44, 9.25], [-6.91, 7.27, 9.28], [-8.47, -0.61, 10.44], [-9.54, -3.59, 10.8], [-5.98, 6.19, 11.98], [-6.76, -2.87, 11.99], [-7.76, -0.94, 12.57], [-10.35, -3.88, 12.57], [-8.76, -4.89, 13.16], [-9.55, -2.17, 13.17], [-5.97, 7.59, 14.36], [-6.97, -1.3, 14.65], [-8.57, -3.31, 15.84], [-9.36, -0.6, 15.84], [-10.35, -4.55, 16.43], [-7.76, -1.61, 16.43], [-6.17, -2.62, 17.02], [-6.96, 5.99, 17.03], [-8.56, -1.91, 18.22], [-9.56, -4.91, 18.51], [-5.98, -1.04, 19.7], [-6.77, 7.57, 19.71], [-7.76, -2.28, 20.3], [-10.35, -5.22, 20.3], [-8.84, -0.39, 21.02], [-9.56, -3.5, 20.91], [-6.06, 6.28, 22.05], [-7.01, -2.43, 22.53], [-8.5, -4.67, 23.26], [-9.39, -1.97, 23.88], [-10.25, -5.83, 24.06], [-7.79, -3.1, 24.22], [-6.13, 7.72, 24.73], [-6.99, -1.47, 25.08], [-8.7, -3.94, 25.74], [-6.84, -0.04, 6.94], [-8.59, 3.86, 8.06], [-9.32, 0.7, 8.12], [-10.29, 2.58, 8.74], [-7.7, 5.56, 8.63], [-6.17, 4.45, 9.25], [-6.91, 1.38, 9.28], [-8.47, 5.27, 10.44], [-9.54, 2.3, 10.8], [-5.98, 0.3, 11.98], [-6.76, 3.02, 11.99], [-7.76, 4.95, 12.57], [-10.35, 2.01, 12.57], [-8.76, 1.0, 13.16], [-9.55, 3.71, 13.17], [-5.97, 1.7, 14.36], [-6.97, 4.59, 14.65], [-8.57, 2.58, 15.84], [-9.36, 5.29, 15.84], [-10.35, 1.34, 16.43], [-7.76, 4.28, 16.43], [-6.17, 3.27, 17.02], [-6.96, 0.1, 17.03], [-8.56, 3.98, 18.22], [-9.56, 0.97, 18.51], [-5.98, 4.85, 19.7], [-6.77, 1.68, 19.71], [-7.76, 3.61, 20.3], [-10.35, 0.67, 20.3], [-8.79, 5.53, 20.91], [-9.52, 2.33, 20.97], [-6.03, 0.38, 22.07], [-6.98, 3.17, 22.46], [-8.56, 1.21, 23.82], [-9.3, 4.01, 23.54], [-0.07, 5.88, 23.99], [-7.76, 2.98, 24.26], [-6.24, 1.89, 24.93], [-6.86, 4.69, 24.78], [-8.66, 3.02, 25.98], [-1.44, 5.29, 43.46], [-2.6, 3.33, 42.03], [-0.31, 3.33, 40.62], [-1.48, 5.3, 37.89], [-2.64, 3.34, 36.64], [-3.8, 5.3, 35.15], [-1.51, 5.3, 33.9], [-2.68, 3.32, 31.15], [-0.39, 3.33, 29.75], [-1.55, 5.3, 28.34], [-1.44, 9.22, 43.46], [-2.6, 7.25, 42.03], [-0.31, 7.25, 40.62], [-1.48, 9.22, 37.89], [-2.64, 7.26, 36.64], [-3.8, 9.22, 35.15], [-1.51, 9.22, 33.9], [-2.68, 7.26, 31.15], [-0.38, 7.25, 29.77], [-1.5, 9.23, 28.35], [-1.44, 1.36, 43.46], [-2.6, -0.6, 42.03], [-0.31, 11.18, 40.62], [-1.48, 1.37, 37.89], [-2.64, -0.59, 36.64], [-3.8, 1.37, 35.15], [-1.51, 1.37, 33.9], [-2.68, -0.59, 31.15], [-0.37, 11.18, 29.79], [-1.54, 1.34, 28.34], [-4.89, 7.25, 43.46], [-6.05, 5.29, 42.03], [-3.76, 5.29, 40.62], [-4.93, 7.26, 37.89], [-6.1, 5.3, 36.64], [-7.25, 7.26, 35.15], [-4.96, 7.26, 33.9], [-6.13, 5.3, 31.16], [-3.85, 5.29, 29.74], [-5.02, 7.26, 28.33], [-4.89, -0.6, 43.46], [-6.05, -2.56, 42.03], [-3.76, 9.22, 40.62], [-4.93, -0.59, 37.89], [-6.1, -2.55, 36.64], [-7.25, -0.59, 35.15], [-4.96, -0.59, 33.9], [-6.09, -2.57, 31.18], [-3.82, 9.22, 29.73], [-5.01, -0.59, 28.33], [-4.89, 3.33, 43.46], [-6.05, 1.37, 42.03], [-3.76, 1.37, 40.62], [-4.93, 3.34, 37.89], [-6.1, 1.37, 36.64], [-7.25, 3.33, 35.15], [-4.96, 3.33, 33.9], [-6.1, 1.38, 31.2], [-3.84, 1.37, 29.74], [-5.06, 3.32, 28.35], [-8.34, -2.56, 43.46], [-9.5, -4.52, 42.03], [-7.21, 7.25, 40.62], [-8.38, -2.55, 37.89], [-9.55, -4.52, 36.64], [-0.35, 3.33, 35.15], [-8.41, -2.56, 33.9], [-9.59, -4.51, 31.19], [-7.28, 7.26, 29.77], [-8.43, -2.51, 28.38], [-8.34, 1.36, 43.46], [-9.5, -0.6, 42.03], [-7.21, -0.6, 40.62], [-8.38, 1.37, 37.89], [-9.55, -0.59, 36.64], [-0.35, 7.26, 35.15], [-8.41, 1.37, 33.9], [-9.58, -0.6, 31.18], [-7.28, -0.59, 29.82], [-8.43, 1.33, 28.38], [-8.34, 5.29, 43.46], [-9.5, 3.33, 42.03], [-7.21, 3.33, 40.62], [-8.38, 5.3, 37.89], [-9.55, 3.34, 36.64], [-0.35, 11.19, 35.15], [-8.41, 5.3, 33.9], [-9.6, 3.31, 31.2], [-7.3, 3.33, 29.8], [-8.44, 5.3, 28.36]], "relaxed_positions_A": [[-1.66, -0.04, 6.94], [-3.41, 3.86, 8.06], [-4.14, 0.7, 8.12], [-5.11, 2.58, 8.74], [-2.53, 5.56, 8.63], [-0.99, 4.45, 9.25], [-1.74, 1.38, 9.28], [-3.29, 5.27, 10.44], [-4.36, 2.3, 10.8], [-0.8, 0.3, 11.98], [-1.59, 3.02, 11.99], [-2.59, 4.95, 12.57], [-5.18, 2.01, 12.57], [-3.58, 1.0, 13.16], [-4.38, 3.71, 13.17], [-0.79, 1.7, 14.36], [-1.79, 4.59, 14.65], [-3.39, 2.58, 15.84], [-4.18, 5.29, 15.84], [-5.18, 1.34, 16.43], [-2.59, 4.28, 16.43], [-0.99, 3.27, 17.02], [-1.79, 0.1, 17.03], [-3.38, 3.98, 18.22], [-4.38, 0.97, 18.51], [-0.8, 4.85, 19.7], [-1.6, 1.68, 19.71], [-2.59, 3.61, 20.3], [-5.18, 0.67, 20.3], [-3.58, 5.55, 20.88], [-4.38, 2.37, 20.89], [-0.72, 0.37, 22.11], [-1.91, 3.14, 22.36], [-3.63, 1.22, 23.72], [-4.26, 3.96, 23.56], [-5.45, -0.03, 24.18], [-2.69, 2.9, 24.15], [-1.07, 1.9, 24.63], [-1.9, 4.69, 24.59], [-3.34, 2.8, 25.96], [-1.66, 5.85, 6.94], [-3.41, 9.75, 8.06], [-4.14, 6.58, 8.12], [-5.11, 8.47, 8.74], [-2.53, -0.33, 8.63], [-0.99, 10.34, 9.25], [-1.74, 7.27, 9.28], [-3.29, -0.61, 10.44], [-4.36, 8.19, 10.8], [-0.8, 6.19, 11.98], [-1.59, 8.91, 11.99], [-2.59, -0.94, 12.57], [-5.18, 7.9, 12.57], [-3.58, 6.89, 13.16], [-4.38, -2.17, 13.17], [-0.79, 7.59, 14.36], [-1.79, 10.48, 14.65], [-3.39, 8.46, 15.84], [-4.18, -0.6, 15.84], [-5.18, 7.23, 16.43], [-2.59, 10.17, 16.43], [-0.99, 9.16, 17.02], [-1.79, 5.99, 17.03], [-3.38, -1.91, 18.22], [-4.38, 6.86, 18.51], [-0.8, 10.74, 19.7], [-1.6, 7.57, 19.71], [-2.59, 9.5, 20.3], [-5.18, 6.56, 20.3], [-3.59, -0.34, 20.86], [-4.38, 8.26, 20.89], [-0.79, 6.25, 22.08], [-1.8, 9.18, 22.38], [-3.38, 7.28, 23.58], [-4.11, -1.69, 23.56], [-5.06, 5.94, 24.13], [-2.57, 9.0, 24.19], [-1.04, 7.88, 24.76], [-1.57, 10.62, 24.74], [-3.51, 8.8, 25.84], [-6.84, 5.85, 6.94], [-8.59, -2.03, 8.06], [-9.32, -5.19, 8.12], [-10.29, -3.31, 8.74], [-7.7, -0.33, 8.63], [-6.17, -1.44, 9.25], [-6.91, 7.27, 9.28], [-8.47, -0.61, 10.44], [-9.54, -3.59, 10.8], [-5.98, 6.19, 11.98], [-6.76, -2.87, 11.99], [-7.76, -0.94, 12.57], [-10.35, -3.88, 12.57], [-8.76, -4.89, 13.16], [-9.55, -2.17, 13.17], [-5.97, 7.59, 14.36], [-6.97, -1.3, 14.65], [-8.57, -3.31, 15.84], [-9.36, -0.6, 15.84], [-10.35, -4.55, 16.43], [-7.76, -1.61, 16.43], [-6.17, -2.62, 17.02], [-6.96, 5.99, 17.03], [-8.56, -1.91, 18.22], [-9.56, -4.91, 18.51], [-5.98, -1.04, 19.7], [-6.77, 7.57, 19.71], [-7.76, -2.28, 20.3], [-10.35, -5.22, 20.3], [-8.78, -0.35, 20.9], [-9.59, -3.47, 20.81], [-5.92, 6.26, 22.1], [-7.07, -2.36, 22.47], [-8.54, -4.56, 23.05], [-9.44, -1.9, 23.89], [-10.14, -5.74, 24.18], [-7.86, -3.06, 24.15], [-6.2, 7.77, 24.63], [-7.05, -1.45, 25.01], [-8.83, -4.14, 25.49], [-6.84, -0.04, 6.94], [-8.59, 3.86, 8.06], [-9.32, 0.7, 8.12], [-10.29, 2.58, 8.74], [-7.7, 5.56, 8.63], [-6.17, 4.45, 9.25], [-6.91, 1.38, 9.28], [-8.47, 5.27, 10.44], [-9.54, 2.3, 10.8], [-5.98, 0.3, 11.98], [-6.76, 3.02, 11.99], [-7.76, 4.95, 12.57], [-10.35, 2.01, 12.57], [-8.76, 1.0, 13.16], [-9.55, 3.71, 13.17], [-5.97, 1.7, 14.36], [-6.97, 4.59, 14.65], [-8.57, 2.58, 15.84], [-9.36, 5.29, 15.84], [-10.35, 1.34, 16.43], [-7.76, 4.28, 16.43], [-6.17, 3.27, 17.02], [-6.96, 0.1, 17.03], [-8.56, 3.98, 18.22], [-9.56, 0.97, 18.51], [-5.98, 4.85, 19.7], [-6.77, 1.68, 19.71], [-7.76, 3.61, 20.3], [-10.35, 0.67, 20.3], [-8.73, 5.57, 20.8], [-9.54, 2.35, 20.9], [-5.99, 0.37, 22.08], [-6.98, 3.13, 22.38], [-8.65, 1.29, 23.73], [-9.26, 4.15, 23.33], [-0.13, 5.96, 24.16], [-7.82, 3.05, 24.16], [-6.34, 1.94, 24.86], [-6.87, 4.73, 24.65], [-8.83, 3.18, 25.8], [-1.45, 5.27, 43.23], [-2.61, 3.31, 41.8], [-0.32, 3.31, 40.39], [-1.49, 5.28, 37.65], [-2.66, 3.32, 36.41], [-3.81, 5.28, 34.92], [-1.52, 5.28, 33.67], [-2.7, 3.33, 30.95], [-0.4, 3.33, 29.57], [-1.56, 5.3, 28.15], [-1.45, 9.2, 43.23], [-2.61, 7.24, 41.8], [-0.32, 7.24, 40.39], [-1.49, 9.21, 37.65], [-2.66, 7.24, 36.41], [-3.81, 9.21, 34.92], [-1.52, 9.2, 33.67], [-2.71, 7.26, 30.95], [-0.41, 7.25, 29.6], [-1.53, 9.22, 28.18], [-1.45, 1.35, 43.23], [-2.61, -0.61, 41.8], [-0.32, 11.16, 40.39], [-1.49, 1.36, 37.65], [-2.66, -0.61, 36.41], [-3.81, 1.35, 34.92], [-1.52, 1.35, 33.67], [-2.72, -0.6, 30.95], [-0.41, 11.18, 29.61], [-1.55, 1.34, 28.16], [-4.9, 7.24, 43.23], [-6.06, 5.27, 41.8], [-3.77, 5.27, 40.39], [-4.94, 7.24, 37.65], [-6.11, 5.28, 36.41], [-7.26, 7.24, 34.92], [-4.97, 7.24, 33.67], [-6.16, 5.29, 30.97], [-3.88, 5.29, 29.57], [-5.04, 7.23, 28.14], [-4.9, -0.61, 43.23], [-6.06, -2.58, 41.8], [-3.77, 9.2, 40.39], [-4.94, -0.61, 37.65], [-6.11, -2.57, 36.41], [-7.26, -0.61, 34.92], [-4.97, -0.61, 33.67], [-6.12, -2.57, 30.97], [-3.84, 9.21, 29.53], [-5.03, -0.59, 28.13], [-4.9, 3.31, 43.23], [-6.06, 1.35, 41.8], [-3.77, 1.35, 40.39], [-4.94, 3.32, 37.65], [-6.11, 1.36, 36.41], [-7.26, 3.32, 34.92], [-4.97, 3.32, 33.67], [-6.14, 1.37, 30.98], [-3.87, 1.37, 29.55], [-5.09, 3.34, 28.18], [-8.35, -2.58, 43.23], [-9.51, -4.54, 41.8], [-7.22, 7.24, 40.39], [-8.39, -2.57, 37.65], [-9.56, -4.53, 36.41], [-0.36, 3.32, 34.92], [-8.43, -2.57, 33.67], [-9.6, -4.51, 30.98], [-7.31, 7.26, 29.58], [-8.46, -2.53, 28.19], [-8.35, 1.35, 43.23], [-9.51, -0.61, 41.8], [-7.22, -0.61, 40.39], [-8.39, 1.36, 37.65], [-9.56, -0.61, 36.41], [-0.36, 7.24, 34.92], [-8.43, 1.35, 33.67], [-9.6, -0.61, 30.99], [-7.3, -0.59, 29.61], [-8.47, 1.33, 28.19], [-8.35, 5.27, 43.23], [-9.51, 3.31, 41.8], [-7.22, 3.31, 40.39], [-8.39, 5.28, 37.65], [-9.56, 3.32, 36.41], [-0.36, 11.17, 34.92], [-8.43, 5.28, 33.67], [-9.62, 3.32, 31.01], [-7.33, 3.33, 29.6], [-8.48, 5.3, 28.19]], "largest_force_eV_per_A": 0.107}, "notes_on_the_results": {"warnings": ["CaSnF₆'s bare levels, and so the dipole, are those of its partly filled plane, and may be far from a real surface's. So may the line-up, where the crystals hardly bond.", "Alone, the slab of CaSnF₆ has rearranged, moving an atom of F by 1.5 Å. Its bare levels are that slab's, and the work is measured against it."]}, "run_times": ["structure search with the learned potential PET-MAD and D3 (250 atoms): 914 s on 16 vCPUs (AMD EPYC).", "r²SCAN+rVV10 potentials and edges of a bulk crystal in our DFT code (8 atoms): 6 s on 16 vCPUs (AMD EPYC).", "HSE06 band edges of a bulk crystal in our DFT code (8 atoms): 7 s on 16 vCPUs (AMD EPYC).", "r²SCAN+rVV10 relaxation of a slab in our DFT code, 3 runs (90 to 250 atoms): 90 to 3,321 s each on 16 vCPUs (Intel Xeon).", "r²SCAN+rVV10 single point of a slab in our DFT code (250 atoms): 938 s on 60 vCPUs (Intel Xeon).", "r²SCAN+rVV10 single point of a slab in our DFT code, 2 runs (90 to 160 atoms): 95 to 306 s each on 16 vCPUs (AMD EPYC, Intel Xeon)."]}